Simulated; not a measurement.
{"reaction": "In(CH3)3 + SiCl(CH3)3 → In(CH3)2Cl + Si(CH3)4", "what": "Exchange of ligands in the gas: CH3 on In changes places with Cl on the Si of SiCl(CH3)3.", "about": "One reaction of two uncharged molecules in the gas. The first is a precursor for atomic layer or chemical vapour deposition, a fragment of one or the product of its earlier exchanges, and the other a co-reactant, etchant, by-product or radical that it may meet. Such reactions run where doses overlap, and are only analogues of those on a surface. The reaction was listed by rule, so the same pair may react faster in another way, and its molecules may never have been made. Each is taken as a monomer, though some, such as BH3 and many of Al's, dimerise. Formulas show which atoms are joined, and no multiple bonds.", "method": {"program": "PySCF 2.15.1, in Gaussian basis sets with density fitting. Elements beyond Kr have scalar-relativistic core potentials, and lighter ones no relativity.", "search": "The learned potential OrbMol-v2 searched each molecule's shapes, conformers and spins. It sought the path from random guesses with the bonds half made, and by drawing the free molecules together, and followed each saddle down on both sides. Isomers of one complex are taken to interconvert freely.", "structures": "The lowest few forms of each molecule and the lowest path's saddles were relaxed in ωB97X-D3(BJ), in def2-TZVP with def2-SVP on C and H. So were that path's intermediates, and the reactants' complex and the deepest one where the potential binds them by over 34 kJ/mol, in one whole spin. That functional also gave the harmonic vibrations (by finite differences), the dipoles, the Mayer bond orders and the Hirshfeld charges, whose free atoms are spherical, spin-restricted Hartree–Fock ones.", "energies": "Single points on those structures in def2-TZVPD, with no counterpoise correction. ωB97M-V is the main method, and each molecule has the spin that is lowest in it. Open shells are unrestricted, and so is a singlet saddle, pair's complex or molecule with a partly filled d shell, where ωB97X-D3(BJ) finds that lower. Those states were tested for stability only in that functional, from which the others start. The d⁰ molecules of Cr, Ru and Os were tested too, unless a doubt says otherwise, but are taken as open shells only where all four functionals prefer that by 8 kJ/mol or more, since exact exchange favours it. Other singlet molecules are restricted and untested. r²SCAN has no exact exchange, and usually puts barriers too low. Spin–orbit coupling is left out, but for the levels of free O, OH and halogen atoms, which are from separate first-order PBE0 runs in our DFT code.", "CCSD(T)": "On restricted Hartree–Fock orbitals with a frozen core, in def2-TZVPP, plus MP2's change on going to def2-QZVPP. It isn't extrapolated to a complete basis. Transition metals' outer s and p shells, and the d shells of Ga to Br and In to I, are correlated in these valence bases with no counterpoise correction, which overbinds their saddles and complexes (by up to 26 kJ/mol, or 39%, in a few tests in MP2).", "thermal_terms": "Ideal gases at 1 bar, of rigid rotors with unscaled harmonic vibrations, each in one conformer. The entropy of modes under about 100 cm⁻¹ is damped by Grimme's formula. All the methods share these terms.", "rates": "Transition-state theory from the free reactants over each saddle, with Eckart's tunnelling. That is in series with their meeting, as hard spheres 5 Å across, and with the products' parting, by detailed balance with such a meeting (or for a single product, with its falling apart at kT/h). They're forward rates, in the limit of high pressure, with any complex in a steady state. An error of 10 kJ/mol changes one eightfold at 300 °C. The shared entropies' error can be tenfold too, and isn't in the spread."}, "known_errors": ["Against measurements on small molecules, ωB97M-V missed three of our five marks. Its reaction enthalpies are off by 7 kJ/mol on average (8%) in 27 cases with no transition metal, which passed, and by 20 (24%) in 14 with one, which missed. Its 16 rates of abstraction are off threefold on average, which passed. Its 12 other rates are off twentyfold, and their changes between like cases by 106%, which missed. The worst are its only two of transition metals: Ti(NMe2)4 with NH3 is ten million times too slow, for no known reason, and Fe(CO)4 with H2, which changes spin, 20,000 times too fast. Its 20 activation energies are off by 7 kJ/mol (42%), which missed. In that order CCSD(T), which lacks that Ti case, is off by 6%, 16%, elevenfold, eightfold and 21%. Four more cases have no calculated rate. Nearly all the rates are of silanes and germanes, and none is of Mo, W, Ru, Rh or Ir, nor of an exchange between centres, a silylation, an addition to an oxo or a transfer of O.", "In 47 random cases with a rate, most of them small, a separate search from other random starts gave one over ten times higher in 1 (2%), by 300,000 times, and over ten times lower in 2.", "DFT refines only the potential's lowest saddle for a stage, unless that fails. "], "molecules": {"In(CH3)3": {"spin": "singlet", "reacting_bonds": ["In–C 2.15 Å, order 1.03"], "charges_e": ["In +0.60"], "dipole_D": 0.01, "symmetry_number": 6}, "SiCl(CH3)3": {"spin": "singlet", "reacting_bonds": ["Si–Cl 2.08 Å, order 1.09"], "charges_e": ["Si +0.39"], "dipole_D": 2.32, "symmetry_number": 3}, "In(CH3)2Cl": {"spin": "singlet", "reacting_bonds": ["In–Cl 2.36 Å, order 0.92"], "charges_e": ["In +0.62"], "dipole_D": 3.84, "symmetry_number": 2}, "Si(CH3)4": {"spin": "singlet", "reacting_bonds": ["Si–C 1.88 Å, order 1.12"], "charges_e": ["Si +0.39"], "dipole_D": 0.0, "symmetry_number": 12}}, "reaction_enthalpy_at_298_K_kJ_mol": {"ωB97M-V": -48.7, "PW6B95-D3(BJ)": -51.7, "PBE0-D3(BJ)": -51.5, "r²SCAN-D4": -54.0, "CCSD(T)": -48.8, "range": "5.3 kJ/mol, 10% of their mean size", "signs": "agree"}, "of_which_zero_point_kJ_mol": 4.4, "reaction_entropy_at_298_K_J_mol_K": -23.9, "ωB97M-V_reaction_free_energy_at_1_bar_kJ_mol": {"100 °C": -40.1, "200 °C": -38.1, "300 °C": -36.1, "400 °C": -34.2}, "paths": [{"whole_spin": "singlet", "tries": 128, "path": "The lowest found. A lower one may exist.", "stages": [{"saddle_between": "the reactants' complex and the products' complex, by descents on the potential, whose saddle is like this one", "imaginary_mode_cm-1": "250i", "enthalpy_over_the_free_reactants_at_298_K_kJ_mol": {"ωB97M-V": 120.3, "PW6B95-D3(BJ)": 116.6, "PBE0-D3(BJ)": 120.0, "r²SCAN-D4": 118.0, "range": "3.7 kJ/mol, 3% of their mean size", "signs": "agree"}, "of_which_zero_point_kJ_mol": 9.0, "entropy_at_298_K_J_mol_K": -198.3, "parting": ["In–C 2.27 Å, order 0.64", "Si–Cl 2.43 Å, order 0.59"], "forming": ["In–Cl 2.55 Å, order 0.43", "Si–C 2.50 Å, order 0.42"], "charge_on_the_first_reactants_atoms_e": 0.01, "structure_Å": "In 0.00 0.00 0.00; C 0.59 -2.01 0.45; H 0.06 -2.35 1.35; H 0.36 -2.69 -0.38; H 1.68 -2.06 0.65; C 0.40 1.16 1.91; H 0.54 0.21 2.44; H -0.16 1.76 2.64; H 1.37 1.66 1.78; C 0.18 0.96 -1.91; H 1.09 0.60 -2.41; H -0.68 0.69 -2.55; H 0.23 2.06 -1.85; C -2.53 2.81 -0.57; H -3.57 2.46 -0.44; H -2.12 2.31 -1.46; H -2.53 3.89 -0.76; Si -1.52 2.47 0.97; C -0.13 3.73 0.80; H 0.56 3.48 -0.03; H -0.61 4.69 0.55; H 0.46 3.87 1.71; C -2.48 2.85 2.53; H -2.45 3.94 2.71; H -2.09 2.34 3.42; H -3.53 2.54 2.40; Cl -2.40 0.21 0.84"}], "lowest_complexes_found": [{"what": "the reactants' complex", "enthalpy_over_the_free_reactants_at_298_K_kJ_mol": {"ωB97M-V": -29.6, "PW6B95-D3(BJ)": -27.8, "PBE0-D3(BJ)": -27.8, "r²SCAN-D4": -28.5, "range": "1.8 kJ/mol, 6% of their mean size", "signs": "agree"}, "entropy_at_298_K_J_mol_K": -164.2, "parting": ["In–C 2.16 Å, order 1.01", "Si–Cl 2.11 Å, order 0.95"], "forming": ["In–Cl 2.86 Å, order 0.20", "Si–C 4.08 Å, order 0.00"], "charge_on_the_first_reactants_atoms_e": -0.18}]}], "rates": {"°C": [100, 200, 300, 400], "log10_rate_constant_cm3_per_molecule_and_s": {"ωB97M-V": [-33.6, -29.9, -27.4, -25.7], "PW6B95-D3(BJ)": [-33.1, -29.5, -27.1, -25.4], "PBE0-D3(BJ)": [-33.6, -29.8, -27.4, -25.6], "r²SCAN-D4": [-33.3, -29.6, -27.2, -25.5], "range": [0.5, 0.4, 0.3, 0.3]}, "ωB97M-V_log10_chance_per_collision": [-24.1, -20.4, -17.9, -16.2], "ωB97M-V_limited_at_300_°C_by": "a saddle", "ωB97M-V_tunnelling_factor_at_the_highest_saddle": [1.0, 1.0, 1.0, 1.0]}, "run_times": ["search over shapes, conformers and spins, with the learned potential OrbMol-v2, 4 runs (10 to 17 atoms): 17 to 30 s each on 4 vCPUs (AMD EPYC).", "ωB97X-D3(BJ) relaxations and vibrations, and single points in four functionals, in PySCF, 2 runs (10 to 13 atoms): 224 to 356 s each on 4 vCPUs (AMD EPYC).", "ωB97X-D3(BJ) relaxations and vibrations, and single points in four functionals, in PySCF, 2 runs (14 to 17 atoms): 279 to 282 s each on 8 vCPUs (AMD EPYC, Intel Xeon).", "search for a reaction's path, with the learned potential OrbMol-v2, 2 runs (27 atoms): 752 to 1,158 s each on 16 vCPUs (AMD EPYC, Intel Xeon).", "ωB97X-D3(BJ) saddle search and vibrations, and single points in four functionals, in PySCF (27 atoms): 3,206 s on 8 vCPUs (Intel Xeon).", "ωB97X-D3(BJ) relaxation of a complex, its vibrations, and single points in four functionals, in PySCF (27 atoms): 3,265 s on 8 vCPUs (Intel Xeon).", "CCSD(T) in a triple-zeta basis, and MP2 in that and a quadruple-zeta one, in PySCF, 2 runs (10 to 13 atoms): 387 to 517 s each on 8 vCPUs (AMD EPYC).", "CCSD(T) in a triple-zeta basis, and MP2 in that and a quadruple-zeta one, in PySCF, 2 runs (14 to 17 atoms): 504 to 1,135 s each on 16 vCPUs (AMD EPYC)."]}